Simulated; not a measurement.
{"what": "One Kr atom of 25 eV hits a monolayer of WSe₂, along the normal, as an ion from a plasma would", "aimed_at": "a point 0.1 Å from the highest W atom", "series": "Other records change one of the energy, the projectile, the angle, the aim and the surface.", "method": "Born–Oppenheimer dynamics on r²SCAN forces from plane-wave PAW DFT in VASP, at a cutoff of 400 eV, with the PAW files Se_GW, W_sv_GW and Kr_GW, the Γ point, Gaussian smearing of 0.08 eV and no dipole correction. Our script moved the atoms by velocity Verlet, with a varying time step. The slab was relaxed in r²SCAN, to forces of 0.03 eV/Å, and starts at rest, with no thermal or zero-point motion. The Kr arrives as a neutral atom with 25 eV far from the surface, and stands for an ion that has been neutralised on its way in. Atoms over 6.8 Å to the side of the first contact have a weak friction, which takes up what would have spread sideways, unless the projectile has touched them or they're off their sites. Spin-polarised states are tried as atoms come loose. They're also tried every 70 steps while a bond is broken. From 243 fs on, up to 32 more trials come every four steps while a recoil of B, C, N, O, S, Se, Mo or W that has been torn from its bonds has no moment, or has come back with a high spin (when a lower one is tried), and up to 20 of them every ten steps while a bond is broken and there's no spin. A torn recoil counts as loose. If a trial's state is lower, and the atom or group that gains the moment is loose, that gets the difference back as motion, having been pulled back by too high a state. Otherwise the difference is lost. Whatever comes clear of the slab is taken out of the cell, and its energy is corrected for the rest of its way by calculating it and the slab apart. The run ends 60 fs after the last atom had 1 eV or was on its way out, or at a limit of time or steps. It goes on for up to 510 fs after the hardest collision while a halogen, or a projectile heavier than He, is driven in and most of the energy is potential, since it may then rebound. This one first stopped at 344 fs, and was continued in case a displaced atom had been slow only at its turning point. If a bond has changed, or the slab has gained or lost an atom, it's then relaxed with its back held, which is a sudden quench.", "surface": "The sheet has the bulk crystal's lattice, and hangs free. For this impact it was repeated sideways, to 1.94 times the area. The cell is W₃₁Se₆₂, over 292 Å², and 3.3 Å thick.", "known_errors": "This is one trajectory, and no yield or mean. The first collision changes smoothly with the aim and the energy, but what leaves and what damage stays can change wholly with a shift of a few tenths of an Å, as a real surface's vibrations would bring. The surface is undamaged, where one under a plasma is soon disordered. The electrons stay in their ground state, so an ion's neutralisation energy and any heating of the electrons are left out. Along the part of its path that lies no more than 1 Å outside the slab, Lindhard and Scharff's formula puts the projectile's loss to them at 0.4 eV (2% of its energy), which is only a rough guide for so slow an atom, and ignores the slab's gap, which should lessen it. The usual cells' sizes and frictions were tested with the learned potential NEP89 and a ZBL repulsion, on 780 impacts of Ar at 25 to 75 eV on 13 surfaces, against cells of about 800 to 1,500 atoms, which for the amorphous ones were wider but no deeper. The projectile's fate was the same in 97%, and the energy that it kept differed by a mean 0.4% of the impact's. Where either cell lost an atom off its top, both lost as many in about 70%. The counts of broken bonds differed by 28% of their mean. The sheet has no substrate, which would stiffen it, and could catch or send back what passes through. This sort of impact hasn't been checked against measurements.", "doubts": ["Some of these results are doubtful; see the notes after them."], "depths": "Depths count down from the host's top, which is the highest atom of its own elements in the slab at rest, outside any loose molecule, and are negative above that. Bonds are judged by distance.", "first_atoms_near_the_line_of_flight_in_r²SCAN": [{"atom": "Se", "depth_Å": 0.0, "off_the_line_by_Å": 1.84, "bonded_to": "3 W", "its_shortest_bond_Å": 2.53, "Bader_charge_e": -0.57}, {"atom": "Se", "depth_Å": 0.0, "off_the_line_by_Å": 1.87, "bonded_to": "3 W", "its_shortest_bond_Å": 2.53, "Bader_charge_e": -0.57}, {"atom": "W", "depth_Å": 1.67, "off_the_line_by_Å": 0.1, "bonded_to": "6 Se", "its_shortest_bond_Å": 2.53, "Bader_charge_e": 1.13}, {"atom": "Se", "depth_Å": 3.33, "off_the_line_by_Å": 1.84, "bonded_to": "3 W", "its_shortest_bond_Å": 2.53, "Bader_charge_e": -0.57}], "outcome_in_r²SCAN": "The Kr is reflected, and keeps 4.02 eV (16.1% of its energy). Nothing else leaves within 702 fs. No bond is left broken or new.", "the_trajectory_in_r²SCAN": {"fs": 702, "steps": 146, "the_projectile's_greatest_depth_Å": -0.37, "its_closest_approaches_Å": {"Se": 2.17, "W": 2.15}, "falls_to_a_lower_electronic_state": ["0.11 eV at 302 fs, of which 0.11 went back into motion", "0.03 eV at 522 fs"], "what_came_clear": [{"what": "Kr", "through": "the top", "clear_after_fs": 203, "kinetic_energy_far_away_eV": 4.02, "degrees_from_the_normal": 2, "turned_by_degrees": 178, "cost_of_the_rest_of_its_way_when_taken_out_eV": 0.02}], "greatest_kinetic_energy_of_one_of_the_slab's_atoms_eV": {"Se": {"in_the_trajectory": 3.06, "from_a_head-on_collision_of_two_free_atoms": 24.98}, "W": {"in_the_trajectory": 3.08, "from_a_head-on_collision_of_two_free_atoms": 21.51}}, "where_the_energy_is_at_the_end_eV": {"the_motion_of_all_that_left": 4.02, "the_motion_of_all_that_stayed": 7.32, "potential_energy": 9.63, "taken_up_by_friction": 3.97, "lost_in_changes_of_electronic_state": 0.03, "lost_by_the_total's_error": 0.02}, "some_steps": {"columns": ["fs", "the projectile's depth, Å", "its kinetic energy, eV", "its nearest atom, Å", "the slab's kinetic energy, eV", "the potential energy, eV"], "rows": [[1.3, -3.55, 25.03, "Se 4.00", 0.0, -0.03], [9.8, -2.9, 24.91, "Se 3.44", 0.0, 0.11], [18.5, -2.25, 23.96, "Se 2.91", 0.01, 1.06], [27.5, -1.61, 20.05, "Se 2.47", 0.13, 4.87], [38.0, -0.98, 10.44, "Se 2.19", 1.52, 13.12], [40.7, -0.86, 8.04, "Se 2.17", 2.35, 14.7], [78.8, -0.49, 0.92, "W 2.44", 8.48, 15.59], [114.7, -1.2, 2.24, "Se 3.15", 5.78, 17.02], [141.5, -1.86, 3.09, "Se 3.13", 5.18, 16.76], [164.7, -2.51, 3.81, "Se 3.33", 8.84, 12.32], [186.3, -3.17, 4.04, "Se 3.87", 13.36, 7.46], [228.3, null, null, null, 9.83, 10.81], [689.7, null, null, null, 8.35, 8.73]]}}, "the_hardest_collision": {"about": "The step with the greatest force on the projectile, before anything had left. Its potential energy counts from the slab at rest and the projectile far away, and is a single point in each method on r²SCAN's structures.", "fs": 40.7, "depth_Å": -0.86, "nearest_atom": "Se", "distance_Å": 2.17, "r²SCAN_force_eV_per_Å": 19.8, "the_projectile's_kinetic_energy_eV": 8.04, "potential_energy_eV": {"r²SCAN": 14.7, "r²SCAN+rVV10": 14.48, "PBEsol": 13.41, "RPBE": 15.04}, "the_methods'_spread": "1.63 eV, which is 7% of the impact's energy"}, "starting_structure": {"about": "36 atoms at and beneath the first contact, relaxed in r²SCAN. All places are in Cartesian Å, with x and y from the aim, and z from the host's top. The line of flight crosses x = y = 0 at z = -1.67.", "cell": [[11.55, -14.289, 0.0], [6.6, 17.147, 0.0], [0.0, 0.0, 17.3]], "r²SCAN_gap_on_these_k-points_eV": 2.23, "atoms": ["Se 1.56 -0.99 0.00", "Se -0.09 1.87 0.00", "Se -1.74 -0.99 0.00", "Se 3.21 1.87 0.00", "Se -0.09 -3.84 0.00", "Se -3.39 1.87 0.00", "Se 4.86 -0.99 0.00", "Se 1.56 4.73 0.00", "Se 3.21 -3.84 0.00", "Se -1.74 4.73 0.00", "Se -3.39 -3.84 0.00", "Se -5.04 -0.99 0.00", "W -0.09 -0.03 -1.67", "W 3.21 -0.03 -1.67", "W 1.56 2.82 -1.67", "W 1.56 -2.89 -1.67", "W -1.74 2.82 -1.67", "W -1.74 -2.89 -1.67", "W -3.39 -0.03 -1.67", "W 4.86 2.82 -1.67", "W 4.86 -2.89 -1.67", "W -0.09 5.68 -1.67", "W -0.09 -5.75 -1.67", "W -5.04 2.82 -1.67", "Se 1.56 -0.99 -3.33", "Se -0.09 1.87 -3.33", "Se -1.74 -0.99 -3.33", "Se 3.21 1.87 -3.33", "Se -0.09 -3.84 -3.33", "Se -3.39 1.87 -3.33", "Se 4.86 -0.99 -3.33", "Se 1.56 4.73 -3.33", "Se 3.21 -3.84 -3.33", "Se -1.74 4.73 -3.33", "Se -3.39 -3.84 -3.33", "Se -5.04 -0.99 -3.33"]}, "notes_on_the_results": {"doubts": ["The run reached its limit of time at 702 fs, so more might yet have happened."]}, "run_times": ["r²SCAN relaxation in VASP (93 atoms): 1,131 s on 32 vCPUs (AMD EPYC).", "single points of a free atom or molecule in VASP, in several spin states (r²SCAN) (1 atoms): 33 s on 16 vCPUs (AMD EPYC).", "a leg of a r²SCAN trajectory in VASP, 4 runs (94 atoms): 4,530 to 7,868 s each on 32 vCPUs (AMD EPYC, Intel Xeon).", "single points in VASP (r²SCAN, r²SCAN+rVV10, PBEsol, RPBE), 2 runs (93 to 94 atoms): 369 to 425 s each on 32 vCPUs (AMD EPYC, Intel Xeon).", "single points of a free atom or molecule in VASP, in several spin states (r²SCAN, r²SCAN+rVV10, PBEsol, RPBE) (1 atoms): 46 s on 16 vCPUs (AMD EPYC).", "r²SCAN single point in VASP, with Bader's charges by critic2 (93 atoms): 375 s on 32 vCPUs (Intel Xeon)."]}